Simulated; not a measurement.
{"formula": "Mg(HF)2(AsF6)2", "space_group": "P-1", "property": "orbital make-up of the electronic states", "method": {"name": "r²SCAN+rVV10, with Löwdin's projections of the states", "program": "our DFT code", "known_error": "In our tests on 61 crystals, our DFT code and VASP agreed within 0.05 eV on a centre and 1 point on a share nine times in ten, but another choice of orbitals often changes a share by 10 to 60% of itself, and typically moves a centre by 0.1 eV, or by 0.3 for an early metal's d and 0.7 for a metal's p."}, "notes": ["Our DFT code projects the states on free atoms' orbitals, made orthogonal by Löwdin's method, and our own script averages over energy, so counts and shares are approximate.", "A shell's centre is the mean energy of the middle 80% of its filled states, over all its element's atoms, and its marks are the means around their 10% and 90% points. Its count includes its share of the bonds, so a formally empty shell has one too.", "What a shell has below the lowest energy that is counted, as in the 2s bands of N, O and F, is left out, so its count can be short.", "Energies are from the valence-band top, and states are counted down to −12 eV, or −17 for As 4s. A shell may have gaps between its marks, so its centre is a mean and needn't be a level. Weight in a distant band can pull a mark far out, and the centre too.", "The shares of the highest filled and the lowest empty state are means over any states that are degenerate with them. Those within 0.3 eV can differ, since a flatter band nearby can outweigh that state.", "The rest of the states lies in shells that aren't named, such as most elements' outer s, or in no orbital, as between the atoms. Most metals' empty p shells aren't projected on, so their neighbours' counts and shares take in part of that weight.", "The remaining notes are on the crystal's structure and ground state.", "The gap of a halide in r²SCAN+rVV10 is typically 25 to 35% too narrow, by our tests."], "structure": {"cell": {"a": 4.603, "b": 6.684, "c": 7.45, "alpha": 88.23, "beta": 88.49, "gamma": 77.62}, "sites": [["Mg", "1a", 0, 0, 0], ["As", "2i", 0.4148, 0.269, 0.2756], ["H", "2i", 0.0169, 0.3537, 0.837], ["F", "2i", 0.1666, 0.3075, 0.449], ["F", "2i", 0.1103, 0.2104, 0.8356], ["F", "2i", 0.1555, 0.4275, 0.133], ["F", "2i", 0.2572, 0.0635, 0.199], ["F", "2i", 0.3467, 0.7837, 0.9228], ["F", "2i", 0.3238, 0.8988, 0.6082], ["F", "2i", 0.4343, 0.5249, 0.6876]], "relaxed_in": "r²SCAN+rVV10", "starting_structure": "a guess, made by putting other elements into another crystal's structure, and relaxing or resizing it with learned potentials"}, "values": {"filled_shells": {"As 4s": {"electrons_per_atom": 0.6, "centre_eV": -8.47, "lower_mark_eV": -8.6, "upper_mark_eV": -7.9}, "As 4p": {"electrons_per_atom": 0.9, "centre_eV": -4.59, "lower_mark_eV": -5.2, "upper_mark_eV": -3.2}, "H 1s": {"electrons_per_atom": 0.3, "centre_eV": -5.85, "lower_mark_eV": -6.6, "upper_mark_eV": -4.5}, "F 2p": {"electrons_per_atom": 5.6, "centre_eV": -1.89, "lower_mark_eV": -5.0, "upper_mark_eV": -0.2}}, "shares_within_0.3_eV_of_the_valence_band_top_percent": {"F 2p": 100}, "shares_within_0.3_eV_of_the_conduction_band_bottom_percent": {"As 4s": 43, "F 2p": 34, "H 1s": 4, "As 4p": 1, "the rest": 18}, "shares_of_the_highest_filled_state_percent": {"F 2p": 100}, "shares_of_the_lowest_empty_state_percent": {"As 4s": 41, "F 2p": 32, "H 1s": 5, "the rest": 22}}, "ground_state": {"method": "r²SCAN+rVV10", "program": "our DFT code", "energy_above_hull_meV_per_atom": 7, "magnetic_order": "none"}, "run_times": {"this_property": ["Our DFT code, r²SCAN+rVV10 single point with density of states (19 atoms, 96 k-points, 936-point k-mesh for the density of states): 73 s on 16 vCPUs (Intel Xeon)."]}}